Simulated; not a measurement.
{"formula": "Hg5At2", "space_group": "C2/m", "property": "band gap", "method": {"name": "HSE06, without phonons or spin–orbit coupling, but for the values that name the coupling", "program": "dft", "known_error": "We have no test against measurement on compounds of Po or At, and in our tests on 56 of Tl, Pb or Bi, HSE06 without spin–orbit coupling missed the measured gap by 0.5 eV on average, and was usually too wide."}, "notes": ["HSE06's band edges were sought on its k-mesh, at points where the ground state's bands lie at or near their edges, and where its own levels pointed to a narrower gap. So a place that symmetry doesn't fix is usually taken from those bands, and is only rough.", "The change that spin–orbit coupling makes to the gap is from HSE06 made self-consistent with it.", "The gap with the coupling is the one to compare with measurement.", "In our tests on 16 gaps under 4 eV, HSE06 with the coupling was 0.2 eV narrower than measured on average, and it can be 1 eV narrower in an ionic crystal.", "Coordinates of k are in the reciprocal axes of the conventional cell.", "The remaining notes are on the crystal's structure and ground state.", "Nearly all the compounds of At from which the hull is built are copies of like elements' compounds, so a missing competing phase is likelier than usual.", "Spin–orbit coupling, left out unless a result names it, is strong in At. In our r²SCAN tests it raised four astatides' formation energies by 0.2 eV per At atom, lowered KAtF₄'s by as much, and narrowed the astatides' gaps by up to 0.9 eV.", "The ground state's two gaps alone don't show whether spin–orbit coupling has inverted the bands."], "caution": "Some of these results are doubtful; see the notes after them.", "structure": {"cell": {"a": 11.663, "b": 6.749, "c": 6.957, "beta": 124.8}, "sites": [["Hg", "2a", 0, 0, 0], ["Hg", "4e", 0.25, 0.25, 0], ["Hg", "4i", 0.1258, 0, 0.5405], ["At", "4i", 0.3962, 0, 0.6298]], "relaxed_in": "r²SCAN+rVV10", "starting_structure": "a guess, made by putting other elements into another crystal's structure, with its cell estimated from like compounds, by learned potentials and a fit to DFT's volumes"}, "values": {"band_gap_eV": 0.59, "gap_type": "indirect", "valence_top_at": "near k = (0.74, 0, 0.06)", "conduction_bottom_at": "Γ", "least_direct_gap_eV": 0.79, "least_direct_gap_at": "near k = (0.65, 0, 0.06)", "band_gap_with_spin_orbit_eV": 0.21, "least_direct_gap_with_spin_orbit_eV": 0.55}, "ground_state": {"method": "r²SCAN+rVV10", "program": "dft", "energy_above_hull_meV_per_atom": 9, "band_gap_eV": 0.64, "band_gap_with_spin_orbit_eV": 0.24, "magnetic_order": "none"}, "notes_on_the_results": {"notes": ["In so narrow a gap the coupling may have inverted the bands, which this calculation doesn't check."]}, "run_times": {"this_property": ["HSE06 single point with band energies, 3 runs (7 atoms): from 37 s (3×3×3 k-mesh, bands at 10 k-points) to 75 s (4×4×4 k-mesh, bands at 6 k-points) on 16 vCPUs (Intel Xeon), summing to 3.0 min.", "HSE06+SOC single point with band energies, 3 runs (7 atoms, 48 k-points): from 5.3 min (bands at 3 k-points) to 17 min (bands at 10 k-points) on 32 vCPUs (Intel Xeon), summing to 37 min.", "Together these used 21 vCPU-hours."]}}